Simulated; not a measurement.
{"formula": "Cu10Ge3", "space_group": "P6_3/m", "property": "Bader charges", "method": {"name": "r²SCAN, with Bader's analysis of the density", "program": "our DFT code", "known_error": "In our tests on over 100 crystals, our DFT code's and VASP's mean charges of an element differed by 0.01 e in the median, and by about 0.3 e at most, in perchlorates, where our DFT code's match a calculation with all the electrons."}, "notes": ["Sites are numbered by element in the order of the structure's list, and are given only where an element's atoms differ by 0.05 e or more.", "A Bader charge is not an oxidation state: in a salt it's usually smaller, and in an alloy it also counts how the atoms share the space.", "Our own script averages the atoms' charges, and gives any maximum of the density on a bond between two like atoms of a non-metal or metalloid to those atoms.", "Electrons between the atoms, as in an electride, count as an atom's unless the density has a maximum there."], "caution": "The crystal's structure or ground state is in some doubt; see the notes after the results.", "values": {"mean_charges_e": {"Cu": 0.02, "Ge": -0.08}, "charges_of_unlike_sites_e": {"Cu1": 0.07, "Cu2": -0.02, "Cu3": 0.0, "Cu4": 0.03}, "mean_basin_volumes_Å3": {"Cu": 11.6, "Ge": 15.6}}, "structure": {"cell": {"a": 7.091, "c": 7.479}, "sites": [["Cu", "2b", 0, 0, 0], ["Cu", "2c", "1/3", "2/3", 0.25], ["Cu", "4f", "1/3", "2/3", 0.5868], ["Cu", "12i", 0.0262, 0.3503, 0.0819], ["Ge", "6h", 0.3213, 0.3036, 0.25]], "relaxed_in": "r²SCAN", "starting_structure": "a guess, made by putting other elements into another crystal's structure, and relaxing or resizing it with learned potentials"}, "ground_state": {"method": "r²SCAN", "program": "our DFT code", "energy_above_hull_meV_per_atom": 55, "magnetic_order": "none"}, "notes_on_the_results": {"notes": ["The remaining notes are on the crystal's structure and ground state.", "Another structure of this formula, one built by analogy with a form of Cu₁₀Sn₃, in space group P6_3, lies 19 meV per atom below the crystal."]}, "run_times": {"this_property": ["Our DFT code, r²SCAN single point with Bader charges (26 atoms, 7×7×7 k-mesh): 18 s on 16 vCPUs (AMD EPYC)."]}}